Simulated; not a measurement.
{"formula": "Mg5Sb4", "space_group": "Cmce", "property": "Bader charges", "method": {"name": "r²SCAN, with Bader's analysis of the density", "program": "our DFT code", "known_error": "In our tests on over 100 crystals, our DFT code's and VASP's mean charges of an element differed by 0.01 e in the median, and by about 0.3 e at most, in perchlorates, where our DFT code's match a calculation with all the electrons."}, "notes": ["Sites are numbered by element in the order of the structure's list, and are given only where an element's atoms differ by 0.05 e or more.", "A Bader charge is not an oxidation state: in a salt it's usually smaller, and in an alloy it also counts how the atoms share the space.", "Our own script averages the atoms' charges, and gives any maximum of the density on a bond between two like atoms of a non-metal or metalloid to those atoms.", "Electrons between the atoms, as in an electride, count as an atom's unless the density has a maximum there.", "The values leave out spin–orbit coupling."], "caution": "The crystal's structure or ground state is in some doubt; see the notes after the results.", "values": {"mean_charges_e": {"Mg": 1.57, "Sb": -1.97}, "charges_of_unlike_sites_e": {"Sb1": -2.24, "Sb2": -1.69}, "mean_basin_volumes_Å3": {"Mg": 7.5, "Sb": 46.5}}, "structure": {"cell": {"a": 15.671, "b": 7.242, "c": 7.881}, "sites": [["Mg", "4a", 0, 0, 0], ["Mg", "16g", 0.1486, 0.155, 0.3317], ["Sb", "8d", 0.201, 0, 0], ["Sb", "8f", 0, 0.1308, 0.6414]], "relaxed_in": "r²SCAN", "starting_structure": "a guess, made by putting other elements into another crystal's structure, and relaxing or resizing it with learned potentials"}, "ground_state": {"method": "r²SCAN", "program": "our DFT code", "energy_above_hull_meV_per_atom": 158, "magnetic_order": "none"}, "notes_on_the_results": {"notes": ["The remaining notes are on the crystal's structure and ground state.", "Another structure of this formula, one built by analogy with a form of Ba₅Sb₄, in space group Pnma, lies 99 meV per atom below the crystal."]}, "run_times": {"this_property": ["Our DFT code, r²SCAN single point with Bader charges (18 atoms, 240 k-points): 23 s on 16 vCPUs (AMD EPYC)."]}}